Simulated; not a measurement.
{"series": "Adsorption of the hydrides of Si, P, S and Cl on fluorinated bixbyite Y₂O₃(111), with 3.1 bridging F per nm²", "what_changes": "the element", "about": "These values are gathered from the members' own records, and the series may have further members that aren't given here. A pair of members is compared in the methods that have both. The methods disagree on it if two put it in opposite orders, each by more than any stated margin, and it's otherwise too close to tell if one is within that margin. Signs are counted likewise. A percentage is null where the mean size is within the margin. Agreement between methods doesn't show that they're right.", "quantities": [{"quantity": "adsorption energy, in eV", "methods_and_checks": ["Plane-wave PAW DFT, with one adsorbate in a periodic slab's cell. A learned potential proposed the poses, r²SCAN+rVV10 relaxed the best, and the other functionals took its lowest structure, which they relaxed again on metals and left as it was elsewhere, so another form may be lower in them. Each value is for the lowest structure found in which the adsorbate stays whole, counted from the clean slab and the free adsorbate, and is negative for binding. A member that reacted in every start, or in effect in its lowest structure, is missing. Reactions weren't searched for and no barrier was calculated, so a member with no remark on a lower product may be only metastable too. Members can also differ in their cell, as each one's coverage shows, and unlike surfaces in their slab's thickness and in how fully they're ended."], "members": [{"member": "SiH4", "note": "0.5 per nm²; Si bonded to the surface's O at 1.80 Å; its class is unchecked against measurements", "r²SCAN+rVV10": -0.67, "rev-vdW-DF2": -0.41, "RPBE-D3": -0.18, "HSE06-D3": -0.79, "ωB97M-V": -0.64}, {"member": "PH3", "note": "0.5 per nm²; P bonded to the surface's Y at 3.08 Å; its class is unchecked against measurements", "r²SCAN+rVV10": -0.58, "rev-vdW-DF2": -0.53, "RPBE-D3": -0.55, "HSE06-D3": -0.72, "ωB97M-V": -0.58}, {"member": "H2S", "note": "0.5 per nm²; S bonded to the surface's Y at 3.02 Å, hydrogen-bonded; the search also met a lower product of a reaction, at -1.90 eV in r²SCAN+rVV10; its class is unchecked against measurements", "r²SCAN+rVV10": -0.69, "rev-vdW-DF2": -0.63, "RPBE-D3": -0.64, "HSE06-D3": -0.8, "ωB97M-V": -0.65}, {"member": "HCl", "note": "0.5 per nm²; Cl partly bonded to the surface's Y at 3.35 Å; the search also met a lower product of a reaction, at -2.74 eV in r²SCAN+rVV10; its class is unchecked against measurements", "r²SCAN+rVV10": -0.38, "rev-vdW-DF2": -0.31, "RPBE-D3": -0.22, "HSE06-D3": -0.39, "ωB97M-V": -0.37}], "agreement": {"margin": 0.05, "all methods": {"on_each_member's_sign": {"agree": 4, "disagree": 0}, "on_each_pair's_order": {"agree": 3, "disagree": 1, "too_close_to_tell": 2}}, "rev-vdW-DF2 against r²SCAN+rVV10": {"on_each_member's_sign": {"agree": 4, "disagree": 0}, "on_each_pair's_order": {"agree": 4, "disagree": 1, "too_close_to_tell": 1}, "mean_difference": 0.11, "mean_absolute_difference_as_percent_of_the_mean_size": 19.0, "mean_absolute_difference_in_changes_between_members_as_percent_of_their_mean_size": 62.7}, "RPBE-D3 against r²SCAN+rVV10": {"on_each_member's_sign": {"agree": 4, "disagree": 0}, "on_each_pair's_order": {"agree": 3, "disagree": 1, "too_close_to_tell": 2}, "mean_difference": 0.182, "mean_absolute_difference_as_percent_of_the_mean_size": 31.5, "mean_absolute_difference_in_changes_between_members_as_percent_of_their_mean_size": 146.1}, "HSE06-D3 against r²SCAN+rVV10": {"on_each_member's_sign": {"agree": 4, "disagree": 0}, "on_each_pair's_order": {"agree": 5, "disagree": 0, "too_close_to_tell": 1}, "mean_difference": -0.095, "mean_absolute_difference_as_percent_of_the_mean_size": 16.4, "mean_absolute_difference_in_changes_between_members_as_percent_of_their_mean_size": 39.2}, "ωB97M-V against r²SCAN+rVV10": {"on_each_member's_sign": {"agree": 4, "disagree": 0}, "on_each_pair's_order": {"agree": 5, "disagree": 0, "too_close_to_tell": 1}, "mean_difference": 0.02, "mean_absolute_difference_as_percent_of_the_mean_size": 3.4, "mean_absolute_difference_in_changes_between_members_as_percent_of_their_mean_size": 13.7}}}]}